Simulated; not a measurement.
{"material": "Cmcm TaB(010) on P4/mbm KAlF₄(001)", "family": "metals on semiconductors and insulators", "design": {"substrate": "KAlF4", "film": "TaB", "fit": 1}, "method": "One abrupt interface between two stoichiometric slabs in vacuum, at 0 K, with the film strained to the substrate. Indices are on the axes of each space group's standard setting. Each crystal was relaxed beforehand in r²SCAN+rVV10 in VASP. The learned potential PET-MAD ranked its faces and endings, and with D3 chose the arrangement, and but for magnetic metals and some other magnets set the film's thinning and inner displacements and each slab's far face, which DFT holds as they are. r²SCAN+rVV10 in our DFT code (PAW, 480 eV, dipole correction) relaxed up to 6 Å on each side of the interface, and the same atoms of each slab alone, for up to three pairs of endings. The values are those of the pair with the highest work of separation less the cost of its two cuts, which is the potential's less what the bare slabs gain in DFT. Band edges are those of the unstrained bulk crystals in HSE06, plus any spin–orbit shift from r²SCAN in VASP, lined up by the atoms' potentials in each slab's middle, and followed to the interface along any field there.", "check_against_measurements": {"summary": "The barriers were compared with published measurements on 249 pairs, whatever face was measured and with a pair's two barriers related by its measured gap, and were 0.45 eV off for electrons and 0.53 for holes (root mean square), with the largest misses on wide gaps. Their differences between two substrates under one metal beat predicting none, though for electrons only narrowly without the gaps of over 5 eV, but those between two metals on one substrate didn't: they were 0.44 eV off against 0.38, though 70% of those measured at 0.2 eV or more had the right sign. The works were compared with those of 62 pairs, mostly from liquid drops on ceramics or glass and then raised by 28% (the median by which the solid metals' calculated surface energies exceed their liquids' measured surface tensions), and were 0.76 J/m² too high on average, most of all on nitrides, SiC and diamond, and their differences were worse than predicting none (1.04 against 0.54 J/m²). The dipole is unchecked. Where two metals' barriers were calculated to differ by 0.65 eV or more, the measured difference was typically a third of that, so a ranking of metals is the calculation's, and may not hold in real contacts. The 25 electron barriers that were calculated at 0.6 eV or less, with 1.5 eV or more for holes, were 0.5 eV too low on average. About a fifth of the library was added after this comparison: most of its magnets, ordered alloys and semimetals, every crystal of over 24 atoms, and those with Pr, Nd or a noble gas. Eleven electron barriers with those metals, seven of them Cr's, were then 0.77 eV off, or 0.43 without Cr on BN, which was 2.2 eV too low. Three more were stopped unfinished.", "properties": {"electron barrier": {"bar": "missed, with an error in a change of substrate of 0.63 eV, against a bar of 0.40 and 1.31 for predicting no change", "least_change_taken_as_resolved": "0.65 eV"}, "hole barrier": {"bar": "missed, with an error in a change of substrate of 0.80 eV, against a bar of 0.40 and 1.71 for predicting no change", "least_change_taken_as_resolved": "0.8 eV"}}, "failed": {"a barrier's change between two metals on one substrate": "an error of 0.44 eV, against a bar of 0.40 and 0.38 for predicting no change", "work of separation": "an error in a change of 1.04 J/m², against a bar of 0.45 and 0.54 for predicting no change"}}, "known_limit": "Against measurements of liquid metals on crystals with a gap, this method's works of separation did worse than predicting no change. They are those of ideal, clean faces, and can be many times the measured ones, above all on diamond, SiC and nitrides.", "warnings": ["Nothing tests how far the two crystals would react in time, or whether this interface could be grown. Other faces, endings or oxygen contents can give very different values."], "caution": "Some of these results are doubtful; see the notes after them.", "substrate": {"formula": "KAlF4", "space_group": "P4/mbm", "lattice_lengths_A": [4.982, 4.982, 6.124], "face": "(001)", "cells_in_the_ending": 1, "outer_planes_before_relaxing": "K, F₂ at 1.3 Å (the cut goes through a plane of K₂, and leaves it partly filled, with K)", "on_the_relaxed_bare_face": "each element's outermost atom lies at a depth of 0.0 Å for K, 0.6 Å for F and 2.4 Å for Al", "hse06_gap_eV": 9.7, "r2scan_rvv10_gap_without_spin_orbit_coupling_eV": 8.24, "spin_orbit_coupling_included": false, "bare_ionisation_energy_eV": 7.91, "bare_electron_affinity_eV": -1.79}, "film": {"formula": "TaB", "space_group": "Cmcm", "lattice_lengths_A": [3.273, 8.664, 3.15], "face": "(010)", "cells_in_the_ending": 1, "outer_planes_before_relaxing": "B, Ta at 0.7 Å, Ta at 2.5 Å", "on_the_relaxed_bare_face": "each element's outermost atom lies at a depth of 0.0 Å for B and 0.4 Å for Ta", "note": "The lattice lengths are the unstrained crystal's, and the bare levels the strained film's.", "bare_work_function_eV": 4.86}, "fit": "5 cells of TaB(010) on 2 of KAlF₄(001), with [201] along [110], in 49.6 Å² and 132 atoms; the film is strained by +0.0% and −3.7% in the plane and +1.2% along its normal", "values": {"electron_barrier_eV": 6.11, "hole_barrier_eV": 3.59, "work_of_separation_J_per_m2": 0.19, "shortest_distance_across_A": 3.19, "interface_dipole_eV": 0.55}, "standard_errors": {}, "definitions": {"electron_barrier_eV": "The substrate's conduction edge less the Fermi level.", "hole_barrier_eV": "The Fermi level less the substrate's valence edge.", "work_of_separation_J_per_m2": "The energy to part the interface into two relaxed slabs, with the film still strained.", "shortest_distance_across_A": "The shortest distance between an atom of the substrate and one of the film.", "interface_dipole_eV": "How far joining raises the film's levels against the substrate's, from where a common vacuum level puts them."}, "search": ["the learned potential PET-MAD, with D3's dispersion, relaxed 32 placings of 2 pairs of endings, and has a work of separation of 0.37 J/m² for this one", "KAlF₄ ends, before relaxing and in one cell of its face, in K, F₂ at 1.3 Å (the cut goes through a plane of K₂, and leaves it partly filled, with K)", "TaB ends, before relaxing and in one cell of its face, in B, Ta at 0.7 Å, Ta at 2.5 Å"], "other_endings": ["in the same DFT with TaB ending in Ta, B at 0.7 Å, B at 1.8 Å, Ta at 2.5 Å, which ranks 0.09 J/m² behind: electron barrier 5.57 eV, hole barrier 4.13 eV, dipole +0.76 eV and work of separation 0.15 J/m², with a bare work function of 4.54 eV for TaB and Ta–K nearest across (its joined cell's furthest atom, of K, moved 0.74 Å)"], "bonding": "shortest distance across 3.19 Å (B–K, the film's atom first); contacts within 1.17 times their covalent radii and 0.7 Å of both atoms' shortest: B–K 2.0 per nm² at 3.19 Å, Ta–K 2.0 per nm² at 3.60 Å", "structure": {"cell_A": [[4.982, 4.982, 0.0], [-4.982, 4.982, 0.0], [0.0, 0.0, 44.8]], "symbols": "K F F Al Al F F F F F F K K F F Al Al F F F F F F K K F F Al Al F F F F F F K K F F Al Al F F F F F F K K F F Al Al F F F F F F K K F F Al Al F F F F F F K B Ta Ta B B Ta Ta B B Ta Ta B B Ta Ta B B Ta Ta B B Ta Ta B B Ta Ta B B Ta Ta B B Ta Ta B B Ta Ta B B Ta Ta B B Ta Ta B B Ta Ta B B Ta Ta B B Ta Ta B", "substrate_atoms": 72, "positions_from_the_learned_potential_A": [[-0.01, 2.48, 6.57], [4.96, 4.97, 7.22], [2.48, 2.5, 7.22], [4.97, 4.98, 8.99], [2.48, 2.49, 8.99], [-0.96, 6.52, 8.99], [0.94, 3.44, 8.99], [3.44, 4.02, 9.01], [-3.46, 5.95, 8.99], [-0.0, 0.01, 10.76], [2.48, 2.48, 10.76], [0.0, 2.49, 12.07], [-2.49, 4.98, 12.07], [0.0, 0.0, 13.37], [2.49, 2.49, 13.37], [0.0, 0.0, 15.14], [2.49, 2.49, 15.14], [-0.94, 6.53, 15.14], [0.94, 3.44, 15.14], [3.44, 4.04, 15.14], [-3.44, 5.93, 15.14], [0.0, 0.0, 16.9], [2.49, 2.49, 16.9], [0.0, 2.49, 18.2], [-2.49, 4.98, 18.2], [-4.96, 4.99, 19.47], [2.46, 2.53, 19.47], [-4.96, 5.0, 21.26], [-2.47, 7.49, 21.26], [-0.94, 6.53, 21.13], [0.98, 3.47, 21.29], [3.46, 4.05, 21.23], [-3.41, 5.94, 21.24], [0.01, 0.03, 23.01], [-2.42, 7.46, 23.02], [-2.48, 4.98, 23.73], [-0.01, 7.47, 6.57], [-0.02, 4.97, 7.22], [-2.5, 2.5, 7.22], [-0.01, 4.98, 8.99], [2.48, 7.47, 8.99], [-0.96, 1.54, 8.99], [0.94, 8.42, 8.99], [-1.54, 4.02, 9.01], [1.52, 5.95, 8.99], [-0.0, 4.99, 10.76], [2.48, 7.47, 10.76], [0.0, 7.47, 12.07], [2.49, 4.98, 12.07], [0.0, 4.98, 13.37], [-2.49, 2.49, 13.37], [0.0, 4.98, 15.14], [-2.49, 2.49, 15.14], [-0.94, 1.55, 15.14], [0.94, 8.42, 15.14], [-1.55, 4.04, 15.14], [1.55, 5.93, 15.14], [0.0, 4.98, 16.9], [-2.49, 2.49, 16.9], [0.0, 7.47, 18.2], [2.49, 4.98, 18.2], [0.03, 4.94, 19.47], [-2.47, 2.53, 19.46], [0.02, 5.0, 21.25], [-2.47, 2.51, 21.25], [-0.94, 1.55, 21.2], [0.98, 8.45, 21.22], [-1.52, 4.06, 21.25], [1.57, 5.95, 21.19], [0.0, 5.08, 23.0], [-2.48, 2.49, 23.0], [2.51, 4.99, 23.67], [1.3, 6.31, 38.23], [-0.69, 5.31, 37.84], [1.3, 6.31, 35.94], [-0.69, 5.31, 35.24], [0.8, 4.81, 34.16], [-1.19, 3.82, 33.43], [0.8, 4.81, 31.6], [-1.19, 3.82, 30.86], [1.3, 6.31, 29.79], [-0.7, 5.31, 29.08], [1.29, 6.31, 27.18], [-0.69, 5.3, 26.75], [0.3, 3.32, 38.23], [-1.69, 2.32, 37.84], [0.3, 3.32, 35.94], [-1.69, 2.32, 35.24], [-0.2, 1.83, 34.16], [2.79, 5.81, 33.43], [-0.2, 1.82, 31.6], [2.79, 5.81, 30.86], [0.3, 3.32, 29.78], [-1.69, 2.32, 29.08], [0.3, 3.31, 27.2], [-1.69, 2.32, 26.75], [4.29, 5.31, 38.23], [2.3, 4.32, 37.84], [4.29, 5.31, 35.94], [2.29, 4.32, 35.24], [3.79, 3.82, 34.16], [1.8, 2.82, 33.43], [3.79, 3.82, 31.6], [1.79, 2.82, 30.86], [4.29, 5.31, 29.79], [2.29, 4.31, 29.08], [4.28, 5.31, 27.17], [2.29, 4.31, 26.75], [-1.69, 7.3, 38.23], [1.3, 1.33, 37.84], [-1.69, 7.3, 35.94], [1.3, 1.33, 35.24], [-2.19, 5.81, 34.16], [-4.18, 4.81, 33.43], [-2.19, 5.81, 31.6], [-4.18, 4.81, 30.86], [-1.69, 7.3, 29.79], [1.3, 1.33, 29.08], [-1.69, 7.3, 27.16], [1.3, 1.32, 26.76], [-2.68, 4.31, 38.23], [0.3, 8.3, 37.84], [-2.69, 4.32, 35.94], [0.3, 8.3, 35.24], [1.8, 7.8, 34.16], [-0.2, 6.81, 33.43], [1.79, 7.8, 31.6], [-0.2, 6.81, 30.86], [-2.69, 4.31, 29.79], [0.3, 8.3, 29.08], [-2.69, 4.31, 27.21], [0.3, 8.31, 26.75]], "relaxed_positions_A": [[-0.01, 2.48, 6.57], [4.96, 4.97, 7.22], [2.48, 2.5, 7.22], [4.97, 4.98, 8.99], [2.48, 2.49, 8.99], [-0.96, 6.52, 8.99], [0.94, 3.44, 8.99], [3.44, 4.02, 9.01], [-3.46, 5.95, 8.99], [-0.0, 0.01, 10.76], [2.48, 2.48, 10.76], [0.0, 2.49, 12.07], [-2.49, 4.98, 12.07], [0.0, 0.0, 13.37], [2.49, 2.49, 13.37], [0.0, 0.0, 15.14], [2.49, 2.49, 15.14], [-0.94, 6.53, 15.14], [0.94, 3.44, 15.14], [3.44, 4.04, 15.14], [-3.44, 5.93, 15.14], [0.0, 0.0, 16.9], [2.49, 2.49, 16.9], [0.0, 2.49, 18.2], [-2.49, 4.98, 18.2], [-4.93, 4.94, 19.51], [2.43, 2.54, 19.51], [-4.97, 5.0, 21.27], [-2.47, 7.48, 21.27], [-0.94, 6.53, 21.14], [0.99, 3.47, 21.38], [3.45, 4.05, 21.26], [-3.42, 5.94, 21.28], [-0.03, 0.07, 23.05], [-2.38, 7.43, 23.04], [-2.51, 4.95, 23.64], [-0.01, 7.47, 6.57], [-0.02, 4.97, 7.22], [-2.5, 2.5, 7.22], [-0.01, 4.98, 8.99], [2.48, 7.47, 8.99], [-0.96, 1.54, 8.99], [0.94, 8.42, 8.99], [-1.54, 4.02, 9.01], [1.52, 5.95, 8.99], [-0.0, 4.99, 10.76], [2.48, 7.47, 10.76], [0.0, 7.47, 12.07], [2.49, 4.98, 12.07], [0.0, 4.98, 13.37], [-2.49, 2.49, 13.37], [0.0, 4.98, 15.14], [-2.49, 2.49, 15.14], [-0.94, 1.55, 15.14], [0.94, 8.42, 15.14], [-1.55, 4.04, 15.14], [1.55, 5.93, 15.14], [0.0, 4.98, 16.9], [-2.49, 2.49, 16.9], [0.0, 7.47, 18.2], [2.49, 4.98, 18.2], [0.05, 4.91, 19.51], [-2.53, 2.54, 19.5], [0.01, 4.99, 21.27], [-2.48, 2.5, 21.27], [-0.94, 1.55, 21.17], [0.98, 8.45, 21.35], [-1.53, 4.05, 21.27], [1.56, 5.94, 21.25], [-0.03, 5.08, 23.04], [-2.42, 2.46, 23.04], [2.46, 4.95, 23.61], [1.3, 6.31, 38.25], [-0.69, 5.32, 37.86], [1.3, 6.31, 35.95], [-0.69, 5.32, 35.25], [0.8, 4.82, 34.17], [-1.19, 3.82, 33.44], [0.8, 4.82, 31.62], [-1.19, 3.82, 30.87], [1.3, 6.31, 29.78], [-0.69, 5.32, 29.09], [1.3, 6.31, 27.15], [-0.7, 5.32, 26.72], [0.31, 3.32, 38.25], [-1.69, 2.33, 37.86], [0.3, 3.32, 35.95], [-1.69, 2.33, 35.25], [-0.19, 1.83, 34.17], [2.79, 5.81, 33.44], [-0.19, 1.83, 31.62], [2.79, 5.81, 30.87], [0.3, 3.32, 29.78], [-1.69, 2.33, 29.09], [0.3, 3.32, 27.13], [-1.69, 2.33, 26.72], [4.29, 5.31, 38.25], [2.3, 4.32, 37.86], [4.29, 5.32, 35.95], [2.3, 4.32, 35.25], [3.79, 3.82, 34.17], [1.8, 2.83, 33.44], [3.79, 3.82, 31.62], [1.8, 2.83, 30.87], [4.29, 5.32, 29.78], [2.3, 4.32, 29.09], [4.29, 5.32, 27.14], [2.3, 4.32, 26.74], [-1.69, 7.31, 38.25], [1.3, 1.33, 37.86], [-1.69, 7.31, 35.95], [1.3, 1.33, 35.25], [-2.19, 5.81, 34.17], [-4.18, 4.82, 33.44], [-2.19, 5.81, 31.61], [-4.18, 4.82, 30.87], [-1.69, 7.31, 29.78], [1.3, 1.33, 29.09], [-1.69, 7.31, 27.13], [1.3, 1.33, 26.73], [-2.68, 4.32, 38.25], [0.31, 8.3, 37.86], [-2.68, 4.32, 35.95], [0.3, 8.3, 35.25], [1.8, 7.81, 34.17], [-0.19, 6.81, 33.44], [1.8, 7.81, 31.61], [-0.19, 6.81, 30.88], [-2.69, 4.32, 29.78], [0.3, 8.3, 29.09], [-2.68, 4.32, 27.19], [0.31, 8.31, 26.72]], "largest_force_eV_per_A": 0.072}, "notes_on_the_results": {"warnings": ["KAlF₄'s bare levels, and so the dipole, are those of its partly filled plane, and may be far from a real surface's. So may the line-up, where the crystals hardly bond."]}, "run_times": ["structure search with the learned potential PET-MAD and D3 (132 atoms): 352 s on 16 vCPUs (AMD EPYC).", "r²SCAN+rVV10 potentials and edges of a bulk crystal in our DFT code (12 atoms): 11 s on 16 vCPUs (AMD EPYC).", "HSE06 band edges of a bulk crystal in our DFT code (12 atoms): 6 s on 16 vCPUs (AMD EPYC).", "r²SCAN+rVV10 relaxation of a slab in our DFT code, 5 runs (60 to 132 atoms): 40 to 309 s each on 16 vCPUs (AMD EPYC, Intel Xeon).", "r²SCAN+rVV10 single point of a slab in our DFT code, 5 runs (60 to 132 atoms): 23 to 559 s each on 16 vCPUs (AMD EPYC, Intel Xeon)."]}